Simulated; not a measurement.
{"reaction": "Co(acac)3 + HI → Co(acac)2I + Hacac", "what": "Protolysis in the gas: the I of HI takes the place of acac on Co, and that leaves with its H.", "abbreviations": {"Hacac": "acetylacetone (enol), C5H8O2", "acac": "acetylacetonate, C5H7O2"}, "about": "One reaction of two uncharged molecules in the gas. The first is a precursor for atomic layer or chemical vapour deposition, a fragment of one or the product of its earlier exchanges, and the other a co-reactant, etchant, by-product or radical that it may meet. Such reactions run where doses overlap, and are only analogues of those on a surface. The reaction was listed by rule, so the same pair may react faster in another way, and its molecules may never have been made. Each is taken as a monomer, though some, such as BH3 and many of Al's, dimerise. Formulas show which atoms are joined, and no multiple bonds.", "method": {"program": "PySCF 2.15.1, in Gaussian basis sets with density fitting. Elements beyond Kr have scalar-relativistic core potentials, and lighter ones no relativity.", "search": "The learned potential OrbMol-v2 searched each molecule's shapes, conformers and spins. It sought the path from random guesses with the bonds half made, and by drawing the free molecules together, and followed each saddle down on both sides. Isomers of one complex are taken to interconvert freely.", "structures": "The lowest few forms of each molecule and the lowest path's saddles were relaxed in ωB97X-D3(BJ), in def2-TZVP with def2-SVP on C and H. So were that path's intermediates, and the reactants' complex and the deepest one where the potential binds them by over 34 kJ/mol, in one whole spin. That functional also gave the harmonic vibrations (by finite differences), the dipoles, the Mayer bond orders and the Hirshfeld charges, whose free atoms are spherical, spin-restricted Hartree–Fock ones.", "energies": "Single points on those structures in def2-TZVPD, with no counterpoise correction. ωB97M-V is the main method, and each molecule has the spin that is lowest in it. Open shells are unrestricted, and so is a singlet saddle, pair's complex or molecule with a partly filled d shell, where ωB97X-D3(BJ) finds that lower. Those states were tested for stability only in that functional, from which the others start. The d⁰ molecules of Cr, Ru and Os were tested too, unless a doubt says otherwise, but are taken as open shells only where all four functionals prefer that by 8 kJ/mol or more, since exact exchange favours it. Other singlet molecules are restricted and untested. r²SCAN has no exact exchange, and usually puts barriers too low. Spin–orbit coupling is left out, but for the levels of free O, OH and halogen atoms, which are from separate first-order PBE0 runs in our DFT code.", "thermal_terms": "Ideal gases at 1 bar, of rigid rotors with unscaled harmonic vibrations, each in one conformer. The entropy of modes under about 100 cm⁻¹ is damped by Grimme's formula. All the methods share these terms.", "rates": "Transition-state theory from the free reactants over each saddle, with Eckart's tunnelling. That is in series with their meeting, as hard spheres 5 Å across, and with the products' parting, by detailed balance with such a meeting (or for a single product, with its falling apart at kT/h). They're forward rates, in the limit of high pressure, with any complex in a steady state. An error of 10 kJ/mol changes one eightfold at 300 °C. The shared entropies' error can be tenfold too, and isn't in the spread."}, "known_errors": ["Against measurements on small molecules, ωB97M-V missed three of our five marks. Its reaction enthalpies are off by 7 kJ/mol on average (8%) in 27 cases with no transition metal, which passed, and by 20 (24%) in 14 with one, which missed. Its 16 rates of abstraction are off threefold on average, which passed. Its 12 other rates are off twentyfold, and their changes between like cases by 106%, which missed. The worst are its only two of transition metals: Ti(NMe2)4 with NH3 is ten million times too slow, for no known reason, and Fe(CO)4 with H2, which changes spin, 20,000 times too fast. Its 20 activation energies are off by 7 kJ/mol (42%), which missed. In that order CCSD(T), which lacks that Ti case, is off by 6%, 16%, elevenfold, eightfold and 21%. Four more cases have no calculated rate. Nearly all the rates are of silanes and germanes, and none is of Mo, W, Ru, Rh or Ir, nor of an exchange between centres, a silylation, an addition to an oxo or a transfer of O.", "In 47 random cases with a rate, most of them small, a separate search from other random starts gave one over ten times higher in 1 (2%), by 300,000 times, and over ten times lower in 2.", "DFT refines only the potential's lowest saddle for a stage, unless that fails. "], "molecules": {"Co(acac)3": {"spin": "singlet", "reacting_bonds": ["Co–O 1.88 Å, order 0.67; summed over that group's 2 donor atoms, 1.35"], "charges_e": ["Co +0.32"], "dipole_D": 0.02, "symmetry_number": 6}, "HI": {"spin": "singlet", "reacting_bonds": ["H–I 1.61 Å, order 0.99"], "dipole_D": 0.51, "symmetry_number": 1}, "Co(acac)2I": {"spin": "singlet", "other_spins_over_it_kJ_mol": {"triplet": {"ωB97M-V": 15.2, "PW6B95-D3(BJ)": 5.1, "PBE0-D3(BJ)": -7.0, "r²SCAN-D4": 7.4}, "quintet": {"ωB97M-V": 27.9, "PW6B95-D3(BJ)": 14.7, "PBE0-D3(BJ)": -5.3, "r²SCAN-D4": 26.7}}, "reacting_bonds": ["Co–I 2.44 Å, order 1.08"], "charges_e": ["Co +0.28"], "dipole_D": 1.98, "symmetry_number": 2}, "Hacac": {"spin": "singlet", "reacting_bonds": ["H–O 1.01 Å, order 0.86"], "dipole_D": 3.23, "symmetry_number": 1}}, "reaction_enthalpy_at_298_K_kJ_mol": {"ωB97M-V": 43.0, "PW6B95-D3(BJ)": 27.8, "PBE0-D3(BJ)": 25.1, "r²SCAN-D4": 45.9, "range": "20.8 kJ/mol, 59% of their mean size", "signs": "agree"}, "of_which_zero_point_kJ_mol": 10.9, "reaction_entropy_at_298_K_J_mol_K": 51.6, "ωB97M-V_reaction_free_energy_at_1_bar_kJ_mol": {"100 °C": 23.1, "200 °C": 17.2, "300 °C": 11.3, "400 °C": 5.5}, "paths": [{"whole_spin": "singlet", "tries": 232, "path": "The lowest found. A lower one may exist.", "stages": [{"imaginary_mode_cm-1": "84i", "enthalpy_over_the_free_reactants_at_298_K_kJ_mol": {"ωB97M-V": 85.5, "PW6B95-D3(BJ)": 75.7, "PBE0-D3(BJ)": 73.0, "r²SCAN-D4": 80.4, "range": "12.5 kJ/mol, 16% of their mean size", "signs": "agree"}, "of_which_zero_point_kJ_mol": 14.1, "entropy_at_298_K_J_mol_K": -147.7, "parting": ["Co–O 1.98 Å, order 0.48; summed over that group's 2 donor atoms, 0.56", "H–I 2.26 Å, order 0.23"], "forming": ["Co–I 3.40 Å, order 0.29", "H–O 1.00 Å, order 0.81"], "charge_on_the_first_reactants_atoms_e": 0.36, "structure_Å": "Co 0.00 0.00 0.00; C -2.58 -2.59 -1.91; H -2.41 -2.27 -2.95; H -3.50 -2.10 -1.56; H -2.70 -3.68 -1.88; C -1.41 -2.12 -1.09; O -1.37 -0.86 -0.90; C -0.45 -3.04 -0.65; H -0.59 -4.09 -0.89; C 0.75 -2.65 -0.04; C 1.82 -3.68 0.24; H 2.58 -3.56 -0.55; H 1.43 -4.70 0.21; H 2.30 -3.47 1.20; O 1.08 -1.46 0.28; C -3.26 2.66 0.04; H -3.77 3.42 -0.57; H -3.95 1.82 0.21; H -2.99 3.07 1.02; C -2.03 2.12 -0.63; O -1.18 1.59 0.12; C -1.93 2.21 -2.06; H -2.83 2.47 -2.62; C -0.76 2.01 -2.74; C -0.66 1.95 -4.23; H -1.64 2.10 -4.70; H 0.04 2.71 -4.60; H -0.26 0.97 -4.51; O 0.37 1.91 -2.05; C -1.02 -0.59 3.92; H -1.11 -1.68 3.86; H -2.04 -0.17 3.88; H -0.55 -0.31 4.87; C -0.25 -0.08 2.73; O -0.78 -0.41 1.61; C 0.92 0.65 2.91; H 1.26 0.84 3.93; C 1.68 1.19 1.84; C 2.92 2.00 2.13; H 3.09 2.14 3.20; H 2.83 2.98 1.63; H 3.78 1.48 1.68; O 1.40 1.04 0.62; I 1.64 -0.82 -2.86; H 1.04 1.33 -2.52"}], "lowest_complexes_found": [{"what": "the products' complex", "enthalpy_over_the_free_reactants_at_298_K_kJ_mol": {"ωB97M-V": -28.8, "PW6B95-D3(BJ)": -32.6, "PBE0-D3(BJ)": -35.9, "r²SCAN-D4": -23.1, "range": "12.8 kJ/mol, 43% of their mean size", "signs": "agree"}, "entropy_at_298_K_J_mol_K": -134.5, "parting": ["Co–O 1.95 Å, order 0.39", "H–I 3.25 Å, order 0.00"], "forming": ["Co–I 2.54 Å, order 0.99", "H–O 0.99 Å, order 0.90"], "charge_on_the_first_reactants_atoms_e": 0.13}, {"what": "the reactants' complex", "enthalpy_over_the_free_reactants_at_298_K_kJ_mol": {"ωB97M-V": -29.8, "PW6B95-D3(BJ)": -29.2, "PBE0-D3(BJ)": -31.9, "r²SCAN-D4": -29.2, "range": "2.7 kJ/mol, 9% of their mean size", "signs": "agree"}, "entropy_at_298_K_J_mol_K": -117.7, "parting": ["Co–O 1.88 Å, order 0.68; summed over that group's 2 donor atoms, 1.31", "H–I 1.61 Å, order 0.93"], "forming": ["Co–I 4.58 Å, order 0.00", "H–O 2.15 Å, order 0.02"], "charge_on_the_first_reactants_atoms_e": 0.03}]}], "rates": {"°C": [100, 200, 300, 400], "log10_rate_constant_cm3_per_molecule_and_s": {"ωB97M-V": [-26.1, -23.5, -21.7, -20.5], "PW6B95-D3(BJ)": [-24.8, -22.4, -20.8, -19.7], "PBE0-D3(BJ)": [-24.4, -22.1, -20.6, -19.5], "r²SCAN-D4": [-25.4, -22.9, -21.3, -20.1], "range": [1.7, 1.4, 1.1, 1.0]}, "ωB97M-V_log10_chance_per_collision": [-16.5, -13.9, -12.2, -11.0], "ωB97M-V_limited_at_300_°C_by": "a saddle", "ωB97M-V_tunnelling_factor_at_the_highest_saddle": [1.0, 1.0, 1.0, 1.0]}, "doubts": ["Some of these results are doubtful; see the notes after them."], "notes_on_the_results": {"doubts": ["Co(acac)2I is lower as a triplet in PBE0-D3(BJ) (7 kJ/mol), but every method's values are for the singlet.", "Co(acac)2I is lower as a quintet in PBE0-D3(BJ) (5 kJ/mol), but every method's values are for the singlet."]}, "run_times": ["search over shapes, conformers and spins, with the learned potential OrbMol-v2, 2 runs (30 to 43 atoms): 175 to 404 s each on 16 vCPUs (AMD EPYC, Intel Xeon).", "ωB97X-D3(BJ) relaxations and vibrations, and single points in four functionals, in PySCF (43 atoms): 32,077 s on 32 vCPUs (Intel Xeon).", "search over shapes, conformers and spins, with the learned potential OrbMol-v2, 2 runs (2 to 15 atoms): 7 to 67 s each on 4 vCPUs (AMD EPYC, Intel Xeon).", "ωB97X-D3(BJ) relaxations and vibrations, and single points in four functionals, in PySCF (2 atoms): 11 s on 4 vCPUs (AMD EPYC).", "ωB97X-D3(BJ) relaxations and vibrations, and single points in four functionals, in PySCF (30 atoms): 37,510 s on 16 vCPUs (AMD EPYC).", "ωB97X-D3(BJ) relaxations and vibrations, and single points in four functionals, in PySCF (15 atoms): 399 s on 8 vCPUs (AMD EPYC).", "search for a reaction's path, with the learned potential OrbMol-v2 (45 atoms): 3,231 s on 16 vCPUs (AMD EPYC).", "ωB97X-D3(BJ) saddle search and vibrations, and single points in four functionals, in PySCF (45 atoms): 21,913 s on 32 vCPUs (AMD EPYC).", "ωB97X-D3(BJ) relaxation of a complex, its vibrations, and single points in four functionals, in PySCF, 2 runs (45 atoms): 25,717 to 28,537 s each on 32 vCPUs (AMD EPYC, Intel Xeon).", "search for a reaction's path, with the learned potential OrbMol-v2 (45 atoms): 2,337 s on 32 vCPUs (Intel Xeon)."]}